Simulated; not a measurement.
{"material": "Cmcm HfGe₂(010) on F-43m SiC(110)", "family": "metals on semiconductors and insulators", "design": {"substrate": "SiC", "film": "HfGe2", "fit": 1}, "method": "One abrupt interface between two stoichiometric slabs in vacuum, at 0 K, with the film strained to the substrate. Indices are on the axes of each space group's standard setting. Each crystal was relaxed beforehand in r²SCAN+rVV10 in VASP. The learned potential PET-MAD ranked its faces and endings, and with D3 chose the arrangement, and but for magnetic metals and some other magnets set the film's thinning and inner displacements and each slab's far face, which DFT holds as they are. r²SCAN+rVV10 in our DFT code (PAW, 480 eV, dipole correction) relaxed up to 6 Å on each side of the interface, and the same atoms of each slab alone, for up to three pairs of endings. The values are those of the pair with the highest work of separation less the cost of its two cuts, which is the potential's less what the bare slabs gain in DFT. Band edges are those of the unstrained bulk crystals in HSE06, plus any spin–orbit shift from r²SCAN in VASP, lined up by the atoms' potentials in each slab's middle, and followed to the interface along any field there.", "check_against_measurements": {"summary": "The barriers were compared with published measurements on 249 pairs, whatever face was measured and with a pair's two barriers related by its measured gap, and were 0.45 eV off for electrons and 0.53 for holes (root mean square), with the largest misses on wide gaps. Their differences between two substrates under one metal beat predicting none, though for electrons only narrowly without the gaps of over 5 eV, but those between two metals on one substrate didn't: they were 0.44 eV off against 0.38, though 70% of those measured at 0.2 eV or more had the right sign. The works were compared with those of 62 pairs, mostly from liquid drops on ceramics or glass and then raised by 28% (the median by which the solid metals' calculated surface energies exceed their liquids' measured surface tensions), and were 0.76 J/m² too high on average, most of all on nitrides, SiC and diamond, and their differences were worse than predicting none (1.04 against 0.54 J/m²). The dipole is unchecked. Where two metals' barriers were calculated to differ by 0.65 eV or more, the measured difference was typically a third of that, so a ranking of metals is the calculation's, and may not hold in real contacts. The 25 electron barriers that were calculated at 0.6 eV or less, with 1.5 eV or more for holes, were 0.5 eV too low on average. About a fifth of the library was added after this comparison: most of its magnets, ordered alloys and semimetals, every crystal of over 24 atoms, and those with Pr, Nd or a noble gas. Eleven electron barriers with those metals, seven of them Cr's, were then 0.77 eV off, or 0.43 without Cr on BN, which was 2.2 eV too low. Three more were stopped unfinished.", "properties": {"electron barrier": {"bar": "missed, with an error in a change of substrate of 0.63 eV, against a bar of 0.40 and 1.31 for predicting no change", "least_change_taken_as_resolved": "0.65 eV"}, "hole barrier": {"bar": "missed, with an error in a change of substrate of 0.80 eV, against a bar of 0.40 and 1.71 for predicting no change", "least_change_taken_as_resolved": "0.8 eV"}}, "failed": {"a barrier's change between two metals on one substrate": "an error of 0.44 eV, against a bar of 0.40 and 0.38 for predicting no change", "work of separation": "an error in a change of 1.04 J/m², against a bar of 0.45 and 0.54 for predicting no change"}}, "known_limit": "Against measurements of liquid metals on crystals with a gap, this method's works of separation did worse than predicting no change. They are those of ideal, clean faces, and can be many times the measured ones, above all on diamond, SiC and nitrides. Our DFT code often warns that a k-mesh, which is shifted off Γ, lacks the crystal's symmetry. For 107 bulk crystals with that warning, the HSE06 gaps were within 0.1 eV of VASP's. Its effect on the slabs is untested.", "warnings": ["Nothing tests how far the two crystals would react in time, or whether this interface could be grown. Other faces, endings or oxygen contents can give very different values."], "caution": "Some of these results are doubtful; see the notes after them.", "substrate": {"formula": "SiC", "space_group": "F-43m", "lattice_lengths_A": [4.35, 4.35, 4.35], "face": "(110)", "cells_in_the_ending": 1, "outer_planes_before_relaxing": "SiC, SiC at 1.5 Å", "on_the_relaxed_bare_face": "each element's outermost atom lies at a depth of 0.0 Å for C and 0.2 Å for Si", "hse06_gap_eV": 2.22, "r2scan_rvv10_gap_without_spin_orbit_coupling_eV": 1.68, "spin_orbit_coupling_included": false, "bare_ionisation_energy_eV": 6.72, "bare_electron_affinity_eV": 4.49}, "film": {"formula": "HfGe2", "space_group": "Cmcm", "lattice_lengths_A": [3.78, 14.938, 3.733], "face": "(010)", "cells_in_the_ending": 1, "outer_planes_before_relaxing": "Hf, Ge at 0.7 Å, Ge at 2.5 Å", "on_the_relaxed_bare_face": "each element's outermost atom lies at a depth of 0.0 Å for Ge and 1.2 Å for Hf", "note": "The lattice lengths are the unstrained crystal's, and the bare levels the strained film's.", "bare_work_function_eV": 4.54}, "fit": "6 cells of HfGe₂(010) on 6 of SiC(110), with [100] along [1-1-1], in 80.3 Å² and 216 atoms; the film is strained by −0.3% and −4.8% in the plane and +2.7% along its normal", "values": {"electron_barrier_eV": 0.46, "hole_barrier_eV": 1.76, "work_of_separation_J_per_m2": 2.45, "shortest_distance_across_A": 2.05, "interface_dipole_eV": -0.41}, "standard_errors": {}, "definitions": {"electron_barrier_eV": "The substrate's conduction edge less the Fermi level.", "hole_barrier_eV": "The Fermi level less the substrate's valence edge.", "work_of_separation_J_per_m2": "The energy to part the interface into two relaxed slabs, with the film still strained.", "shortest_distance_across_A": "The shortest distance between an atom of the substrate and one of the film.", "interface_dipole_eV": "How far joining raises the film's levels against the substrate's, from where a common vacuum level puts them."}, "search": ["the learned potential PET-MAD, with D3's dispersion, relaxed 32 placings of 2 pairs of endings, and has a work of separation of 2.46 J/m² for this one", "SiC ends, before relaxing and in one cell of its face, in SiC, SiC at 1.5 Å", "HfGe₂ ends, before relaxing and in one cell of its face, in Hf, Ge at 0.7 Å, Ge at 2.5 Å"], "other_endings": ["in the same DFT with HfGe₂ ending in Ge₂, Hf at 2.2 Å, Ge at 2.9 Å, which ranks 0.48 J/m² behind: electron barrier 0.10 eV, hole barrier 2.12 eV, dipole +0.61 eV and work of separation 2.02 J/m², with a bare work function of 5.20 eV for HfGe₂ and Ge–C nearest across (its joined cell's furthest atom, of Ge, moved 0.98 Å; less sure, for a field in a slab and states deep in a bare slab's gap)"], "bonding": "shortest distance across 2.05 Å (Ge–C, the film's atom first); contacts within 1.17 times their covalent radii and 0.7 Å of both atoms' shortest: Ge–C 1.2 per nm² at 2.05 Å, Hf–C 10.0 per nm² at 2.20–2.89 Å, Hf–Si 11.2 per nm² at 2.53–3.28 Å, Ge–Si 1.2 per nm² at 2.67 Å", "structure": {"cell_A": [[6.152, 4.35, 0.0], [-6.152, 8.701, 0.0], [0.0, 0.0, 46.08]], "symbols": "Si C Si C Si C Si C Si C Si C Si C Si C Si C Si C Si C Si C Si C Si C Si C Si C Si C Si C Si C Si C Si C Si C Si C Si C Si C Si C Si C Si C Si C Si C Si C Si C Si C Si C Si C Si C Si C Si C Si C Si C Si C Si C Si C Si C Si C Si C Si C Si C Si C Si C Si C Si C Si C Si C Si C Si C Si C Si C Si C Si C Si C Si C Si C Si C Si C Si C Si C Si C Si C Si C Si C Si C Ge Ge Hf Ge Ge Hf Ge Ge Hf Ge Ge Hf Ge Ge Hf Ge Ge Hf Ge Ge Hf Ge Ge Hf Ge Ge Hf Ge Ge Hf Ge Ge Hf Ge Ge Hf Ge Ge Hf Ge Ge Hf Ge Ge Hf Ge Ge Hf Ge Ge Hf Ge Ge Hf Ge Ge Hf Ge Ge Hf Ge Ge Hf Ge Ge Hf Ge Ge Hf Ge Ge Hf", "substrate_atoms": 144, "positions_from_the_learned_potential_A": [[-1.54, 6.3, 7.28], [-3.08, 5.48, 7.05], [-3.08, 4.35, 8.51], [-1.54, 7.64, 8.55], [-1.54, 6.52, 10.12], [-3.08, 5.43, 10.1], [-3.08, 4.35, 11.64], [-1.54, 7.62, 11.64], [-1.54, 6.53, 13.18], [-3.08, 5.44, 13.18], [3.08, 8.7, 14.71], [-1.54, 7.61, 14.71], [-1.54, 6.53, 16.25], [-3.08, 5.44, 16.25], [3.08, 8.7, 17.79], [-1.54, 7.61, 17.79], [-1.54, 6.52, 19.31], [-3.08, 5.44, 19.32], [-3.07, 4.35, 20.84], [-1.55, 7.62, 20.84], [-1.54, 6.55, 22.37], [-3.07, 5.43, 22.37], [3.02, 8.64, 23.85], [-1.54, 7.66, 23.88], [-1.54, 10.65, 7.28], [-3.08, 9.83, 7.05], [-3.08, 8.7, 8.51], [4.61, 3.29, 8.55], [-1.54, 10.87, 10.12], [-3.08, 9.79, 10.1], [-3.08, 8.7, 11.64], [4.61, 3.27, 11.64], [-1.54, 10.88, 13.18], [-3.08, 9.79, 13.18], [-3.08, 8.7, 14.71], [-1.54, 11.96, 14.71], [-1.54, 10.88, 16.25], [-3.08, 9.79, 16.25], [-3.08, 8.7, 17.79], [-1.54, 11.96, 17.79], [-1.54, 10.88, 19.33], [-3.08, 9.79, 19.32], [-3.09, 8.69, 20.84], [-1.54, 11.95, 20.89], [-1.57, 10.82, 22.43], [-3.11, 9.75, 22.38], [-3.13, 8.63, 23.89], [-1.66, 11.84, 23.94], [1.53, 1.95, 7.28], [-0.0, 1.13, 7.05], [-0.0, 0.0, 8.51], [1.54, 3.29, 8.55], [1.54, 2.17, 10.12], [-0.0, 1.08, 10.1], [-0.0, 0.0, 11.64], [1.54, 3.27, 11.64], [1.54, 2.18, 13.18], [-0.0, 1.09, 13.18], [0.0, 13.05, 14.71], [1.54, 3.26, 14.71], [1.54, 2.18, 16.25], [0.0, 1.09, 16.25], [-0.0, 13.05, 17.79], [1.54, 3.26, 17.79], [1.54, 2.17, 19.32], [-0.0, 1.08, 19.36], [6.14, 4.35, 20.92], [1.54, 3.27, 20.86], [1.56, 2.17, 22.39], [-0.01, 1.1, 22.52], [-0.04, 12.73, 24.03], [1.57, 3.31, 23.91], [1.53, 6.3, 7.28], [-0.0, 5.48, 7.05], [-0.0, 4.35, 8.51], [1.54, 7.64, 8.55], [1.54, 6.52, 10.12], [-0.0, 5.43, 10.1], [-0.0, 4.35, 11.64], [1.54, 7.62, 11.64], [1.54, 6.53, 13.18], [-0.0, 5.44, 13.18], [0.0, 4.35, 14.71], [1.54, 7.61, 14.71], [1.54, 6.53, 16.25], [0.0, 5.44, 16.25], [0.0, 4.35, 17.79], [1.54, 7.61, 17.79], [1.54, 6.53, 19.32], [0.0, 5.44, 19.32], [0.0, 4.36, 20.84], [1.55, 7.63, 20.84], [1.54, 6.55, 22.38], [0.0, 5.49, 22.32], [0.04, 4.58, 23.93], [1.53, 7.52, 23.94], [1.53, 10.65, 7.28], [-0.0, 9.83, 7.05], [-0.0, 8.7, 8.51], [-4.62, 7.64, 8.55], [1.54, 10.87, 10.12], [-0.0, 9.79, 10.1], [-0.0, 8.7, 11.64], [-4.62, 7.62, 11.64], [1.54, 10.88, 13.18], [-0.0, 9.79, 13.18], [0.0, 8.7, 14.71], [-4.61, 7.61, 14.71], [1.54, 10.88, 16.25], [0.0, 9.79, 16.25], [-0.0, 8.7, 17.79], [-4.61, 7.61, 17.79], [1.53, 10.88, 19.33], [-0.0, 9.79, 19.32], [0.0, 8.7, 20.84], [-4.63, 7.61, 20.87], [1.54, 10.85, 22.4], [0.0, 9.78, 22.38], [0.08, 8.65, 23.88], [-4.58, 7.47, 23.97], [4.61, 6.3, 7.28], [3.07, 5.48, 7.05], [3.08, 4.35, 8.51], [-1.54, 3.29, 8.55], [4.61, 6.52, 10.12], [3.07, 5.43, 10.1], [3.08, 4.35, 11.64], [-1.54, 3.27, 11.64], [4.61, 6.53, 13.18], [3.08, 5.44, 13.18], [3.08, 4.35, 14.71], [-1.54, 3.26, 14.71], [4.61, 6.53, 16.25], [3.08, 5.44, 16.25], [3.08, 4.35, 17.79], [-1.54, 3.26, 17.79], [-1.53, 2.17, 19.33], [3.08, 5.44, 19.32], [3.09, 4.35, 20.85], [-1.52, 3.27, 20.87], [-1.54, 2.21, 22.42], [3.09, 5.49, 22.36], [3.11, 4.33, 23.78], [-1.49, 3.38, 23.95], [0.39, 10.08, 39.03], [-5.24, 8.26, 39.01], [-0.63, 11.52, 36.71], [-4.22, 6.81, 36.25], [-2.17, 10.43, 34.38], [0.4, 10.07, 33.61], [-4.22, 6.81, 31.45], [-0.63, 11.52, 31.42], [-5.26, 8.21, 29.26], [0.37, 10.06, 28.47], [-0.58, 11.62, 26.73], [-1.31, 8.99, 26.15], [-2.68, 7.9, 39.03], [-2.17, 10.44, 39.01], [-3.71, 9.35, 36.71], [-1.14, 8.98, 36.25], [-5.24, 8.26, 34.38], [-2.68, 7.9, 33.61], [-1.14, 8.98, 31.45], [-3.7, 9.35, 31.42], [-2.15, 10.42, 29.26], [-2.64, 7.8, 28.26], [-4.08, 9.31, 26.44], [-4.2, 6.69, 26.11], [4.5, 4.28, 39.03], [-1.14, 2.46, 39.01], [3.47, 5.72, 36.71], [-0.12, 1.01, 36.25], [1.93, 4.63, 34.38], [4.5, 4.27, 33.61], [-0.12, 1.01, 31.45], [3.47, 5.72, 31.42], [-1.09, 2.52, 29.3], [4.42, 4.37, 28.35], [3.76, 5.6, 26.09], [2.96, 3.04, 26.07], [1.42, 2.1, 39.03], [1.93, 4.64, 39.01], [0.4, 3.54, 36.71], [2.96, 3.18, 36.25], [-1.14, 2.46, 34.38], [1.42, 2.09, 33.61], [2.96, 3.18, 31.45], [0.4, 3.55, 31.42], [1.88, 4.6, 29.29], [1.47, 1.99, 28.61], [0.47, 3.57, 27.03], [0.05, 2.08, 24.9], [2.45, 7.18, 39.03], [-3.19, 5.36, 39.01], [1.42, 8.62, 36.71], [-2.17, 3.91, 36.25], [-0.12, 7.53, 34.38], [2.45, 7.17, 33.61], [-2.17, 3.91, 31.45], [1.42, 8.62, 31.42], [-3.23, 5.33, 29.28], [2.54, 7.05, 28.37], [1.35, 8.58, 26.72], [1.05, 6.09, 26.05], [-0.63, 5.0, 39.03], [-0.12, 7.54, 39.01], [-1.65, 6.45, 36.71], [0.91, 6.08, 36.25], [-3.19, 5.36, 34.38], [-0.63, 4.99, 33.61], [0.91, 6.08, 31.45], [-1.65, 6.45, 31.42], [-0.07, 7.56, 29.28], [-0.74, 5.22, 28.31], [-1.55, 6.43, 25.52], [-2.12, 3.93, 26.28]], "relaxed_positions_A": [[-1.54, 6.3, 7.28], [-3.08, 5.48, 7.05], [-3.08, 4.35, 8.51], [-1.54, 7.64, 8.55], [-1.54, 6.52, 10.12], [-3.08, 5.43, 10.1], [-3.08, 4.35, 11.64], [-1.54, 7.62, 11.64], [-1.54, 6.53, 13.18], [-3.08, 5.44, 13.18], [3.08, 8.7, 14.71], [-1.54, 7.61, 14.71], [-1.54, 6.53, 16.25], [-3.08, 5.44, 16.25], [3.08, 8.7, 17.79], [-1.54, 7.61, 17.79], [-1.54, 6.53, 19.33], [-3.07, 5.44, 19.33], [-3.06, 4.35, 20.86], [-1.54, 7.63, 20.86], [-1.54, 6.55, 22.4], [-3.05, 5.43, 22.41], [3.06, 8.62, 23.91], [-1.52, 7.72, 23.91], [-1.54, 10.65, 7.28], [-3.08, 9.83, 7.05], [-3.08, 8.7, 8.51], [4.61, 3.29, 8.55], [-1.54, 10.87, 10.12], [-3.08, 9.79, 10.1], [-3.08, 8.7, 11.64], [4.61, 3.27, 11.64], [-1.54, 10.88, 13.18], [-3.08, 9.79, 13.18], [-3.08, 8.7, 14.71], [-1.54, 11.96, 14.71], [-1.54, 10.88, 16.25], [-3.08, 9.79, 16.25], [-3.08, 8.7, 17.79], [-1.54, 11.96, 17.79], [-1.54, 10.88, 19.33], [-3.08, 9.79, 19.33], [-3.09, 8.69, 20.86], [-1.54, 11.95, 20.89], [-1.57, 10.86, 22.45], [-3.11, 9.79, 22.4], [-3.12, 8.64, 23.85], [-1.67, 11.9, 23.98], [1.53, 1.95, 7.28], [-0.0, 1.13, 7.05], [-0.0, 0.0, 8.51], [1.54, 3.29, 8.55], [1.54, 2.17, 10.12], [-0.0, 1.08, 10.1], [-0.0, 0.0, 11.64], [1.54, 3.27, 11.64], [1.54, 2.18, 13.18], [0.0, 1.09, 13.18], [0.0, 13.05, 14.71], [1.54, 3.26, 14.71], [1.54, 2.18, 16.25], [0.0, 1.09, 16.25], [0.0, 13.05, 17.79], [1.54, 3.26, 17.79], [1.53, 2.17, 19.33], [-0.0, 1.08, 19.35], [6.14, 4.33, 20.9], [1.53, 3.26, 20.88], [1.52, 2.16, 22.42], [-0.01, 1.06, 22.48], [-0.05, 12.81, 24.01], [1.51, 3.26, 23.94], [1.53, 6.3, 7.28], [-0.0, 5.48, 7.05], [-0.0, 4.35, 8.51], [1.54, 7.64, 8.55], [1.54, 6.52, 10.12], [-0.0, 5.43, 10.1], [-0.0, 4.35, 11.64], [1.54, 7.62, 11.64], [1.54, 6.53, 13.18], [0.0, 5.44, 13.18], [0.0, 4.35, 14.71], [1.54, 7.61, 14.71], [1.54, 6.53, 16.25], [0.0, 5.44, 16.25], [0.0, 4.35, 17.79], [1.54, 7.61, 17.79], [1.54, 6.53, 19.32], [0.0, 5.44, 19.33], [-0.0, 4.35, 20.86], [1.54, 7.63, 20.85], [1.54, 6.55, 22.38], [0.0, 5.48, 22.36], [0.05, 4.51, 23.95], [1.56, 7.53, 23.93], [1.53, 10.65, 7.28], [-0.0, 9.83, 7.05], [-0.0, 8.7, 8.51], [-4.62, 7.64, 8.55], [1.54, 10.87, 10.12], [-0.0, 9.79, 10.1], [-0.0, 8.7, 11.64], [-4.62, 7.62, 11.64], [1.54, 10.88, 13.18], [0.0, 9.79, 13.18], [0.0, 8.7, 14.71], [-4.61, 7.61, 14.71], [1.54, 10.88, 16.25], [0.0, 9.79, 16.25], [0.0, 8.7, 17.79], [-4.61, 7.61, 17.79], [1.54, 10.87, 19.33], [-0.0, 9.79, 19.32], [-0.0, 8.71, 20.85], [-4.62, 7.61, 20.87], [1.56, 10.84, 22.39], [0.0, 9.8, 22.37], [0.12, 8.7, 23.87], [-4.59, 7.51, 23.92], [4.61, 6.3, 7.28], [3.07, 5.48, 7.05], [3.08, 4.35, 8.51], [-1.54, 3.29, 8.55], [4.61, 6.52, 10.12], [3.07, 5.43, 10.1], [3.08, 4.35, 11.64], [-1.54, 3.27, 11.64], [4.61, 6.53, 13.18], [3.08, 5.44, 13.18], [3.08, 4.35, 14.71], [-1.54, 3.26, 14.71], [4.61, 6.53, 16.25], [3.08, 5.44, 16.25], [3.08, 4.35, 17.79], [-1.54, 3.26, 17.79], [-1.53, 2.17, 19.34], [3.08, 5.44, 19.33], [3.08, 4.35, 20.86], [-1.53, 3.25, 20.89], [-1.53, 2.19, 22.46], [3.07, 5.48, 22.36], [3.0, 4.38, 23.82], [-1.46, 3.3, 24.02], [0.71, 10.3, 39.12], [-4.93, 8.48, 39.1], [-0.31, 11.74, 36.79], [-3.9, 7.03, 36.33], [-1.85, 10.65, 34.46], [0.71, 10.29, 33.7], [-3.9, 7.03, 31.53], [-0.31, 11.74, 31.5], [-4.88, 8.45, 29.32], [0.68, 10.26, 28.59], [-0.26, 11.87, 26.92], [-0.94, 9.3, 26.2], [-2.37, 8.12, 39.12], [-1.85, 10.66, 39.1], [-3.39, 9.57, 36.79], [-0.83, 9.2, 36.33], [-4.93, 8.48, 34.46], [-2.36, 8.12, 33.7], [-0.83, 9.2, 31.53], [-3.39, 9.57, 31.5], [-1.87, 10.62, 29.32], [-2.35, 8.05, 28.22], [-3.64, 9.57, 26.3], [-4.0, 6.91, 26.01], [4.81, 4.5, 39.12], [-0.83, 2.68, 39.1], [3.79, 5.94, 36.79], [0.2, 1.23, 36.33], [2.25, 4.85, 34.46], [4.81, 4.49, 33.7], [0.2, 1.23, 31.53], [3.79, 5.94, 31.5], [-0.77, 2.75, 29.32], [4.82, 4.52, 28.71], [3.93, 5.93, 26.82], [3.31, 3.39, 26.13], [1.74, 2.32, 39.12], [2.25, 4.86, 39.1], [0.71, 3.77, 36.79], [3.28, 3.4, 36.33], [-0.83, 2.68, 34.46], [1.74, 2.32, 33.7], [3.28, 3.4, 31.53], [0.71, 3.77, 31.5], [2.21, 4.83, 29.33], [1.78, 2.24, 28.53], [0.8, 3.87, 26.99], [0.15, 2.05, 25.19], [2.76, 7.4, 39.12], [-2.88, 5.58, 39.1], [1.74, 8.84, 36.79], [-1.85, 4.13, 36.33], [0.2, 7.75, 34.46], [2.76, 7.39, 33.7], [-1.85, 4.13, 31.53], [1.74, 8.84, 31.5], [-2.91, 5.57, 29.32], [2.78, 7.36, 28.61], [1.68, 8.79, 26.82], [1.36, 6.32, 25.95], [-0.31, 5.22, 39.12], [0.2, 7.76, 39.1], [-1.34, 6.67, 36.79], [1.22, 6.3, 36.33], [-2.88, 5.58, 34.46], [-0.31, 5.22, 33.7], [1.23, 6.3, 31.53], [-1.34, 6.67, 31.5], [0.21, 7.76, 29.36], [-0.41, 5.41, 28.35], [-1.3, 6.69, 25.68], [-1.82, 4.18, 26.24]], "largest_force_eV_per_A": 0.039}, "notes_on_the_results": {"warnings": ["Alone, the slab of SiC has states deep in its gap, as a face that isn't fully reconstructed does. Its bare levels, the dipole and the work may therefore be far from a real surface's, and so may the line-up where the crystals hardly bond.", "Alone, the slab of HfGe₂ has rearranged, moving an atom of Ge by 1.7 Å. Its bare levels are that slab's, and the work is measured against it."]}, "run_times": ["structure search with the learned potential PET-MAD and D3 (216 atoms): 467 s on 16 vCPUs (Intel Xeon).", "r²SCAN+rVV10 potentials and edges of a bulk crystal in our DFT code (2 atoms): 6 s on 16 vCPUs (Intel Xeon).", "HSE06 band edges of a bulk crystal in our DFT code (2 atoms): 8 s on 16 vCPUs (Intel Xeon).", "r²SCAN+rVV10 relaxation of a slab in our DFT code, 5 runs (72 to 216 atoms): 55 to 1,493 s each on 16 vCPUs (AMD EPYC, Intel Xeon).", "r²SCAN+rVV10 single point of a slab in our DFT code, 2 runs (216 atoms): 194 to 277 s each on 60 vCPUs (AMD EPYC).", "r²SCAN+rVV10 single point of a slab in our DFT code, 3 runs (72 to 144 atoms): 70 to 224 s each on 16 vCPUs (AMD EPYC)."]}